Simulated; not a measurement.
{"formula": "Fr2SrTa2O7", "space_group": "I4/mmm", "property": "orbital make-up of the electronic states", "method": {"name": "r²SCAN, with Löwdin's projections of the states", "program": "our DFT code", "known_error": "In our tests on 61 crystals, our DFT code and VASP agreed within 0.05 eV on a centre and 1 point on a share nine times in ten, but another choice of orbitals often changes a share by 10 to 60% of itself, and typically moves a centre by 0.1 eV, or by 0.3 for an early metal's d and 0.7 for a metal's p."}, "notes": ["Our DFT code projects the states on free atoms' orbitals, made orthogonal by Löwdin's method, and our own script averages over energy, so counts and shares are approximate.", "A shell's centre is the mean energy of the middle 80% of its filled states, over all its element's atoms, and its marks are the means around their 10% and 90% points. Its count includes its share of the bonds, so a formally empty shell has one too.", "What a shell has below the lowest energy that is counted, as in the 2s bands of N, O and F, is left out, so its count can be short.", "Energies are from the valence-band top, and states are counted down to −12 eV. A shell may have gaps between its marks, so its centre is a mean and needn't be a level. Weight in a distant band can pull a mark far out, and the centre too.", "The shares of the highest filled and the lowest empty state are means over any states that are degenerate with them. Those within 0.3 eV can differ, since a flatter band nearby can outweigh that state.", "The rest of the states lies in shells that aren't named, such as most elements' outer s, or in no orbital, as between the atoms. Most metals' empty p shells aren't projected on, so their neighbours' counts and shares take in part of that weight.", "The empty d shell of Sr is projected on for the shares, and not for the counts.", "The d shell of Sr is wide enough to take in part of the neighbours' states, so its weight in the filled states can be too high.", "These states are calculated without spin–orbit coupling, which would split Ta 5d.", "The remaining notes are on the crystal's structure and ground state.", "Nearly all the compounds of Fr from which the hull is built are copies of like elements' compounds, so a missing competing phase is likelier than usual.", "The gap in r²SCAN is typically 20 to 30% too narrow, by our tests."], "values": {"filled_shells": {"Ta 5d": {"electrons_per_atom": 2.4, "centre_eV": -3.62, "lower_mark_eV": -5.4, "upper_mark_eV": -1.9}, "O 2p": {"electrons_per_atom": 5.0, "centre_eV": -2.19, "lower_mark_eV": -4.6, "upper_mark_eV": -0.6}}, "shares_within_0.3_eV_of_the_valence_band_top_percent": {"O 2p": 97, "Sr 4d": 1, "the rest": 2}, "shares_within_0.3_eV_of_the_conduction_band_bottom_percent": {"Ta 5d": 94, "O 2p": 3, "Sr 4d": 2, "the rest": 1}, "shares_of_the_highest_filled_state_percent": {"O 2p": 97, "the rest": 3}, "shares_of_the_lowest_empty_state_percent": {"Ta 5d": 96, "Sr 4d": 4}}, "structure": {"cell": {"a": 4.017, "c": 25.397}, "sites": [["Fr", "4e", 0, 0, 0.1875], ["Sr", "2a", 0, 0, 0], ["Ta", "4e", 0, 0, 0.4181], ["O", "2b", 0, 0, 0.5], ["O", "4e", 0, 0, 0.3451], ["O", "8g", 0, 0.5, 0.0746]], "relaxed_in": "r²SCAN", "starting_structure": "a guess, made by putting other elements into another crystal's structure, with its cell estimated from like compounds, by learned potentials and a fit to DFT's volumes"}, "ground_state": {"method": "r²SCAN", "program": "our DFT code", "energy_above_hull_meV_per_atom": 0, "magnetic_order": "none"}, "run_times": {"this_property": ["Our DFT code, r²SCAN single point with density of states, 2 runs (12 atoms, 7×7×7 k-mesh, 14×14×14 k-mesh for the density of states): 14 to 40 s each on 16 vCPUs.", "Of these, the runs added for the analysis of the shells (methods run: r²SCAN) used 11 vCPU-minutes.", "Of these, the runs added for the analysis of the band edges (methods run: r²SCAN) used 3.7 vCPU-minutes.", "A calculation may also rest on runs that weren't added for it."]}}